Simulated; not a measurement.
{"material": "C2/m Nb₂Se(100) on C2/c GdNbO₄(110)", "family": "metals on semiconductors and insulators", "design": {"substrate": "GdNbO4", "film": "Nb2Se", "fit": 1}, "method": "One abrupt interface between two stoichiometric slabs in vacuum, at 0 K, with the film strained to the substrate. Indices are on the axes of each space group's standard setting. Each crystal was relaxed beforehand in r²SCAN+rVV10 in VASP. The learned potential PET-MAD ranked its faces and endings, and with D3 chose the arrangement, and but for magnetic metals and some other magnets set the film's thinning and inner displacements and each slab's far face, which DFT holds as they are. r²SCAN+rVV10 in our DFT code (PAW, 480 eV, dipole correction) relaxed up to 6 Å on each side of the interface, and the same atoms of each slab alone, for up to three pairs of endings. The values are those of the pair with the highest work of separation less the cost of its two cuts, which is the potential's less what the bare slabs gain in DFT. Band edges are those of the unstrained bulk crystals in HSE06, plus any spin–orbit shift from r²SCAN in VASP, lined up by the atoms' potentials in each slab's middle, and followed to the interface along any field there.", "check_against_measurements": {"summary": "The barriers were compared with published measurements on 249 pairs, whatever face was measured and with a pair's two barriers related by its measured gap, and were 0.45 eV off for electrons and 0.53 for holes (root mean square), with the largest misses on wide gaps. Their differences between two substrates under one metal beat predicting none, though for electrons only narrowly without the gaps of over 5 eV, but those between two metals on one substrate didn't: they were 0.44 eV off against 0.38, though 70% of those measured at 0.2 eV or more had the right sign. The works were compared with those of 62 pairs, mostly from liquid drops on ceramics or glass and then raised by 28% (the median by which the solid metals' calculated surface energies exceed their liquids' measured surface tensions), and were 0.76 J/m² too high on average, most of all on nitrides, SiC and diamond, and their differences were worse than predicting none (1.04 against 0.54 J/m²). The dipole is unchecked. Where two metals' barriers were calculated to differ by 0.65 eV or more, the measured difference was typically a third of that, so a ranking of metals is the calculation's, and may not hold in real contacts. The 25 electron barriers that were calculated at 0.6 eV or less, with 1.5 eV or more for holes, were 0.5 eV too low on average. About a fifth of the library was added after this comparison: most of its magnets, ordered alloys and semimetals, every crystal of over 24 atoms, and those with Pr, Nd or a noble gas. Eleven electron barriers with those metals, seven of them Cr's, were then 0.77 eV off, or 0.43 without Cr on BN, which was 2.2 eV too low. Three more were stopped unfinished.", "properties": {"electron barrier": {"bar": "missed, with an error in a change of substrate of 0.63 eV, against a bar of 0.40 and 1.31 for predicting no change", "least_change_taken_as_resolved": "0.65 eV"}, "hole barrier": {"bar": "missed, with an error in a change of substrate of 0.80 eV, against a bar of 0.40 and 1.71 for predicting no change", "least_change_taken_as_resolved": "0.8 eV"}}, "failed": {"a barrier's change between two metals on one substrate": "an error of 0.44 eV, against a bar of 0.40 and 0.38 for predicting no change", "work of separation": "an error in a change of 1.04 J/m², against a bar of 0.45 and 0.54 for predicting no change"}}, "known_limit": "Against measurements of liquid metals on crystals with a gap, this method's works of separation did worse than predicting no change. They are those of ideal, clean faces, and can be many times the measured ones, above all on diamond, SiC and nitrides. Where our DFT code holds a lanthanide's 4f shell in the core, it uses pslibrary's PAW files with an added f projector. That projector was set by agreement with VASP, so a repeat in VASP isn't wholly independent.", "warnings": ["The 4f electrons of Gd are held in the core, as for a trivalent atom, by pslibrary's PAW files with an added f projector that was set by agreement with VASP.", "Nothing tests how far the two crystals would react in time, or whether this interface could be grown. Other faces, endings or oxygen contents can give very different values."], "substrate": {"formula": "GdNbO4", "space_group": "C2/c", "lattice_lengths_A": [7.089, 11.015, 5.095], "face": "(110)", "cells_in_the_ending": 1, "outer_planes_before_relaxing": "GdO, O at 0.5 Å, O at 0.8 Å, NbO at 1.4 Å", "on_the_relaxed_bare_face": "each element's outermost atom lies at a depth of 0.0 Å for O, 0.4 Å for Gd and 1.3 Å for Nb", "hse06_gap_eV": 5.19, "r2scan_rvv10_gap_without_spin_orbit_coupling_eV": 4.12, "spin_orbit_coupling_included": true, "bare_ionisation_energy_eV": 6.19, "bare_electron_affinity_eV": 1.0}, "film": {"formula": "Nb2Se", "space_group": "C2/m", "lattice_lengths_A": [13.995, 3.426, 9.312], "face": "(100)", "cells_in_the_ending": 1, "outer_planes_before_relaxing": "Nb₂Se, Se at 0.9 Å, Nb at 2.0 Å, Nb₂ at 2.4 Å", "on_the_relaxed_bare_face": "each element's outermost atom lies at a depth of 0.0 Å for Se and 0.2 Å for Nb", "note": "The lattice lengths are the unstrained crystal's, and the bare levels the strained film's.", "bare_work_function_eV": 4.02}, "fit": "2 cells of Nb₂Se(100) on 2 of GdNbO₄(110), with [010] along [1-10], in 62.3 Å² and 144 atoms; the film is strained by +2.8% and −5.0% in the plane and +0.8% along its normal", "values": {"electron_barrier_eV": 1.56, "hole_barrier_eV": 3.62, "work_of_separation_J_per_m2": 1.11, "shortest_distance_across_A": 2.16, "interface_dipole_eV": 1.46}, "standard_errors": {}, "definitions": {"electron_barrier_eV": "The substrate's conduction edge less the Fermi level.", "hole_barrier_eV": "The Fermi level less the substrate's valence edge.", "work_of_separation_J_per_m2": "The energy to part the interface into two relaxed slabs, with the film still strained.", "shortest_distance_across_A": "The shortest distance between an atom of the substrate and one of the film.", "interface_dipole_eV": "How far joining raises the film's levels against the substrate's, from where a common vacuum level puts them."}, "search": ["the learned potential PET-MAD, with D3's dispersion, relaxed 32 placings, and has a work of separation of 1.34 J/m² for this one", "GdNbO₄ ends, before relaxing and in one cell of its face, in GdO, O at 0.5 Å, O at 0.8 Å, NbO at 1.4 Å", "Nb₂Se ends, before relaxing and in one cell of its face, in Nb₂Se, Se at 0.9 Å, Nb at 2.0 Å, Nb₂ at 2.4 Å", "the potential has no spin, and was given Y in place of Gd"], "other_endings": [], "bonding": "shortest distance across 2.16 Å (Nb–O, the film's atom first); contacts within 1.17 times their covalent radii and 0.7 Å of both atoms' shortest: Nb–O 4.8 per nm² at 2.16–2.32 Å, Nb–Gd 3.2 per nm² at 2.99–3.28 Å, Se–Gd 4.8 per nm² at 3.10–3.46 Å", "structure": {"cell_A": [[-2.349, 6.114, 0.0], [-7.841, -6.114, 0.0], [0.0, 0.0, 46.08]], "symbols": "Gd O O O Nb O O Nb O O O Gd Gd O O O Nb O O Nb O O O Gd Gd O O O Nb O O Nb O O O Gd Gd O O O Nb O O Nb O O O Gd Gd O O O Nb O O Nb O O O Gd Gd O O O Nb O O Nb O O O Gd Gd O O O Nb O O Nb O O O Gd Gd O O O Nb O O Nb O O O Gd Se Nb Nb Se Nb Nb Nb Nb Se Nb Nb Se Se Nb Nb Se Nb Nb Nb Nb Se Nb Nb Se Se Nb Nb Se Nb Nb Nb Nb Se Nb Nb Se Se Nb Nb Se Nb Nb Nb Nb Se Nb Nb Se", "substrate_atoms": 96, "positions_from_the_learned_potential_A": [[-2.55, -1.77, 7.53], [-1.1, -0.03, 7.06], [-4.07, 2.26, 7.64], [-1.44, 2.84, 7.97], [-5.23, 0.91, 8.31], [-3.88, -0.42, 8.64], [-3.79, 4.39, 9.31], [-2.58, 2.93, 9.48], [-1.24, 1.06, 9.9], [-3.75, 1.69, 10.35], [-9.24, -2.45, 10.71], [-2.84, -0.45, 10.76], [-5.36, 2.08, 11.96], [-4.06, 4.05, 11.99], [-4.42, -0.1, 12.39], [-1.88, 0.53, 12.7], [-2.83, 4.71, 13.2], [-1.63, 3.31, 13.46], [-4.22, 2.1, 13.96], [-3.03, 0.71, 14.22], [-1.63, -1.23, 14.73], [-4.18, -0.6, 15.04], [-1.83, 1.37, 15.47], [-5.57, 3.33, 15.49], [-0.68, -0.22, 16.72], [-4.42, 1.74, 16.73], [-2.07, 3.71, 17.17], [-4.62, 4.34, 17.48], [-3.22, 2.4, 17.99], [-2.03, 1.01, 18.25], [-4.62, -0.2, 18.74], [-3.42, -1.6, 19.01], [-4.38, 2.58, 19.51], [-1.83, 3.21, 19.82], [-2.16, -0.94, 20.2], [-0.88, 1.02, 20.23], [-3.41, 3.54, 21.38], [-4.9, -0.56, 21.46], [-2.49, 1.35, 21.85], [-5.01, 2.05, 22.24], [-3.68, 0.12, 22.67], [-2.52, -1.34, 22.82], [-2.26, 3.43, 23.42], [-0.99, 2.16, 23.96], [-4.82, 0.32, 24.19], [-2.28, 0.78, 24.6], [-4.86, 3.11, 25.02], [-3.48, 4.89, 24.47], [-7.65, -1.77, 7.53], [-6.2, -0.03, 7.06], [-6.82, -3.85, 7.64], [-6.54, 2.84, 7.97], [-7.98, -5.2, 8.31], [-8.98, -0.42, 8.64], [-6.53, -1.72, 9.31], [-5.33, -3.18, 9.48], [-6.34, 1.06, 9.9], [-6.49, -4.42, 10.35], [-4.14, -2.45, 10.71], [-7.94, -0.45, 10.76], [-8.11, -4.03, 11.96], [-6.8, -2.06, 11.99], [-9.52, -0.1, 12.39], [-6.97, 0.53, 12.7], [-5.57, -1.41, 13.2], [-4.38, -2.8, 13.46], [-6.97, -4.01, 13.96], [-8.12, 0.71, 14.22], [-6.72, -1.23, 14.73], [-9.27, -0.6, 15.04], [-6.93, 1.37, 15.47], [-8.32, -2.78, 15.49], [-5.77, -0.22, 16.72], [-7.16, -4.38, 16.73], [-4.82, -2.41, 17.17], [-7.37, -1.77, 17.48], [-5.97, -3.71, 17.99], [-7.13, 1.01, 18.25], [-9.71, -0.2, 18.74], [-8.52, -1.6, 19.01], [-7.12, -3.54, 19.51], [-4.57, -2.9, 19.82], [-7.34, -0.93, 20.27], [-5.99, 1.04, 20.2], [-6.17, -2.5, 21.47], [-9.97, -0.5, 21.66], [-7.59, 1.46, 21.85], [-7.74, -3.99, 22.41], [-8.67, 0.23, 22.78], [-7.53, -1.24, 23.02], [-5.06, -2.53, 23.64], [-6.06, 2.26, 23.83], [-7.51, -5.69, 24.34], [-7.26, 0.94, 24.49], [-8.06, -2.91, 25.32], [-6.36, -1.11, 24.86], [-8.2, -2.93, 39.02], [-1.73, 0.96, 38.83], [-4.42, 1.77, 38.51], [-5.78, -0.44, 38.14], [-6.89, -4.23, 37.03], [-1.91, 2.62, 36.61], [-4.75, 3.4, 36.33], [-6.47, 1.07, 36.03], [-7.58, -2.73, 34.98], [-1.02, 1.16, 34.21], [-3.9, 2.01, 34.17], [-6.4, 2.84, 34.01], [-8.4, -1.32, 31.94], [-1.89, 2.57, 31.79], [-4.77, 3.42, 31.75], [-6.04, 1.2, 31.02], [-7.17, -2.61, 29.93], [-1.06, 1.18, 29.56], [-3.85, 1.96, 29.32], [-4.37, -3.4, 29.0], [-7.83, -1.04, 27.86], [-1.29, 2.86, 27.2], [-4.12, 3.54, 27.09], [-5.48, 1.33, 27.13], [-9.37, 0.13, 39.02], [-2.9, 4.02, 38.83], [-3.25, -1.28, 38.51], [-4.6, -3.5, 38.14], [-8.06, -1.17, 37.03], [-0.73, -0.44, 36.61], [-3.58, 0.35, 36.33], [-5.29, -1.98, 36.03], [-8.76, 0.32, 34.98], [-2.19, 4.22, 34.21], [-2.73, -1.05, 34.17], [-5.23, -0.22, 34.01], [-7.23, -4.38, 31.94], [-0.71, -0.49, 31.79], [-3.6, 0.36, 31.75], [-4.87, -1.87, 31.05], [-8.34, 0.45, 29.95], [-2.21, 4.24, 29.59], [-2.68, -1.08, 29.33], [-5.51, -0.39, 29.02], [-6.66, -4.16, 27.86], [-2.57, 5.88, 27.43], [-2.79, 0.67, 26.67], [-4.28, -1.64, 27.04]], "relaxed_positions_A": [[-2.55, -1.77, 7.53], [-1.1, -0.03, 7.06], [-4.07, 2.26, 7.64], [-1.44, 2.84, 7.97], [-5.23, 0.91, 8.31], [-3.88, -0.42, 8.64], [-3.79, 4.39, 9.31], [-2.58, 2.93, 9.48], [-1.24, 1.06, 9.9], [-3.75, 1.69, 10.35], [-9.24, -2.45, 10.71], [-2.84, -0.45, 10.76], [-5.36, 2.08, 11.96], [-4.06, 4.05, 11.99], [-4.42, -0.1, 12.39], [-1.88, 0.53, 12.7], [-2.83, 4.71, 13.2], [-1.63, 3.31, 13.46], [-4.22, 2.1, 13.96], [-3.03, 0.71, 14.22], [-1.63, -1.23, 14.73], [-4.18, -0.6, 15.04], [-1.83, 1.37, 15.47], [-5.57, 3.33, 15.49], [-0.68, -0.22, 16.72], [-4.42, 1.74, 16.73], [-2.07, 3.71, 17.17], [-4.62, 4.34, 17.48], [-3.22, 2.4, 17.99], [-2.03, 1.01, 18.25], [-4.62, -0.2, 18.74], [-3.42, -1.6, 19.01], [-4.38, 2.58, 19.51], [-1.83, 3.21, 19.82], [-2.17, -0.95, 20.2], [-0.87, 1.01, 20.31], [-3.41, 3.53, 21.44], [-4.9, -0.58, 21.48], [-2.58, 1.31, 21.79], [-5.07, 2.09, 22.23], [-3.69, 0.11, 22.71], [-2.55, -1.37, 22.86], [-2.25, 3.31, 23.49], [-0.99, 2.12, 24.18], [-4.86, 0.4, 24.18], [-2.31, 0.71, 24.65], [-4.91, 3.12, 25.06], [-3.45, 4.84, 24.53], [-7.65, -1.77, 7.53], [-6.2, -0.03, 7.06], [-6.82, -3.85, 7.64], [-6.54, 2.84, 7.97], [-7.98, -5.2, 8.31], [-8.98, -0.42, 8.64], [-6.53, -1.72, 9.31], [-5.33, -3.18, 9.48], [-6.34, 1.06, 9.9], [-6.49, -4.42, 10.35], [-4.14, -2.45, 10.71], [-7.94, -0.45, 10.76], [-8.11, -4.03, 11.96], [-6.8, -2.06, 11.99], [-9.52, -0.1, 12.39], [-6.97, 0.53, 12.7], [-5.57, -1.41, 13.2], [-4.38, -2.8, 13.46], [-6.97, -4.01, 13.96], [-8.12, 0.71, 14.22], [-6.72, -1.23, 14.73], [-9.27, -0.6, 15.04], [-6.93, 1.37, 15.47], [-8.32, -2.78, 15.49], [-5.77, -0.22, 16.72], [-7.16, -4.38, 16.73], [-4.82, -2.41, 17.17], [-7.37, -1.77, 17.48], [-5.97, -3.71, 17.99], [-7.13, 1.01, 18.25], [-9.71, -0.2, 18.74], [-8.52, -1.6, 19.01], [-7.12, -3.54, 19.51], [-4.57, -2.9, 19.82], [-7.37, -0.93, 20.28], [-6.0, 1.04, 20.26], [-6.21, -2.5, 21.56], [-10.0, -0.52, 21.78], [-7.64, 1.47, 21.87], [-7.75, -4.02, 22.54], [-8.7, 0.29, 22.88], [-7.56, -1.19, 23.07], [-5.08, -2.48, 23.68], [-6.07, 2.3, 23.85], [-7.5, -5.69, 24.48], [-7.3, 1.0, 24.52], [-8.02, -2.83, 25.43], [-6.39, -1.07, 24.96], [-8.11, -2.9, 39.11], [-1.64, 1.0, 38.92], [-4.33, 1.81, 38.6], [-5.69, -0.41, 38.23], [-6.8, -4.19, 37.12], [-1.82, 2.66, 36.7], [-4.67, 3.44, 36.42], [-6.38, 1.11, 36.12], [-7.49, -2.7, 35.07], [-0.93, 1.2, 34.3], [-3.81, 2.05, 34.26], [-6.31, 2.87, 34.1], [-8.31, -1.28, 32.03], [-1.8, 2.6, 31.88], [-4.68, 3.45, 31.84], [-5.96, 1.23, 31.09], [-7.1, -2.57, 29.99], [-0.98, 1.21, 29.64], [-3.77, 2.0, 29.43], [-4.32, -3.38, 29.07], [-7.77, -1.02, 27.93], [-1.26, 2.88, 27.29], [-4.08, 3.6, 27.17], [-5.36, 1.36, 27.2], [-9.29, 0.16, 39.11], [-2.81, 4.05, 38.92], [-3.16, -1.25, 38.6], [-4.51, -3.47, 38.23], [-7.98, -1.13, 37.12], [-0.65, -0.4, 36.7], [-3.49, 0.38, 36.42], [-5.2, -1.95, 36.12], [-8.67, 0.36, 35.07], [-2.1, 4.25, 34.3], [-2.64, -1.01, 34.26], [-5.14, -0.18, 34.1], [-7.14, -4.34, 32.03], [-0.62, -0.45, 31.88], [-3.51, 0.4, 31.84], [-4.78, -1.84, 31.11], [-8.26, 0.48, 30.02], [-2.15, 4.27, 29.66], [-2.59, -1.04, 29.41], [-5.45, -0.35, 29.1], [-6.61, -4.14, 27.94], [-2.51, 5.89, 27.49], [-2.75, 0.7, 26.77], [-4.2, -1.6, 27.1]], "largest_force_eV_per_A": 0.038}, "run_times": ["structure search with the learned potential PET-MAD and D3 (144 atoms): 325 s on 16 vCPUs (AMD EPYC).", "r²SCAN+rVV10 potentials and edges of a bulk crystal in our DFT code (12 atoms): 18 s on 16 vCPUs (AMD EPYC).", "HSE06 band edges of a bulk crystal in our DFT code (12 atoms): 48 s on 16 vCPUs (AMD EPYC).", "r²SCAN+rVV10 relaxation of a slab in our DFT code, 3 runs (96 to 144 atoms): 344 to 4,608 s each on 16 vCPUs (AMD EPYC, Intel Xeon).", "r²SCAN+rVV10 single point of a slab in our DFT code, 2 runs (96 to 144 atoms): 369 to 3,863 s each on 16 vCPUs (AMD EPYC, Intel Xeon).", "r²SCAN+rVV10 relaxation of a slab in our DFT code (48 atoms): 65 s on 16 vCPUs (AMD EPYC).", "r²SCAN+rVV10 single point of a slab in our DFT code (48 atoms): 67 s on 16 vCPUs (AMD EPYC)."]}